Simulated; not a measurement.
{"reaction": "HfHF3 + BH3 → HfH2F2 + BH2F", "what": "Exchange of ligands in the gas: F on Hf changes places with H on the B of BH3.", "about": "One reaction of two uncharged molecules in the gas. The first is a precursor for atomic layer or chemical vapour deposition, a fragment of one or the product of its earlier exchanges, and the other a co-reactant, etchant, by-product or radical that it may meet. Such reactions run where doses overlap, and are only analogues of those on a surface. The reaction was listed by rule, so the same pair may react faster in another way, and its molecules may never have been made. Each is taken as a monomer, though some, such as BH3 and many of Al's, dimerise. Formulas show which atoms are joined, and no multiple bonds.", "method": {"program": "PySCF 2.15.1, in Gaussian basis sets with density fitting. Elements beyond Kr have scalar-relativistic core potentials, and lighter ones no relativity.", "search": "The learned potential OrbMol-v2 searched each molecule's shapes, conformers and spins. It sought the path from random guesses with the bonds half made, and by drawing the free molecules together, and followed each saddle down on both sides. Isomers of one complex are taken to interconvert freely.", "structures": "The lowest few forms of each molecule and the lowest path's saddles were relaxed in ωB97X-D3(BJ), in def2-TZVP with def2-SVP on C and H. So were that path's intermediates, and the reactants' complex and the deepest one where the potential binds them by over 34 kJ/mol, in one whole spin. That functional also gave the harmonic vibrations (by finite differences), the dipoles, the Mayer bond orders and the Hirshfeld charges, whose free atoms are spherical, spin-restricted Hartree–Fock ones.", "energies": "Single points on those structures in def2-TZVPD, with no counterpoise correction. ωB97M-V is the main method, and each molecule has the spin that is lowest in it. Open shells are unrestricted, and so is a singlet saddle, pair's complex or molecule with a partly filled d shell, where ωB97X-D3(BJ) finds that lower. Those states were tested for stability only in that functional, from which the others start. The d⁰ molecules of Cr, Ru and Os were tested too, unless a doubt says otherwise, but are taken as open shells only where all four functionals prefer that by 8 kJ/mol or more, since exact exchange favours it. Other singlet molecules are restricted and untested. r²SCAN has no exact exchange, and usually puts barriers too low. Spin–orbit coupling is left out, but for the levels of free O, OH and halogen atoms, which are from separate first-order PBE0 runs in our DFT code.", "CCSD(T)": "On restricted Hartree–Fock orbitals with a frozen core, in def2-TZVPP, plus MP2's change on going to def2-QZVPP. It isn't extrapolated to a complete basis. Transition metals' outer s and p shells, and the d shells of Ga to Br and In to I, are correlated in these valence bases with no counterpoise correction, which overbinds their saddles and complexes (by up to 26 kJ/mol, or 39%, in a few tests in MP2).", "thermal_terms": "Ideal gases at 1 bar, of rigid rotors with unscaled harmonic vibrations, each in one conformer. The entropy of modes under about 100 cm⁻¹ is damped by Grimme's formula. All the methods share these terms.", "rates": "Transition-state theory from the free reactants over each saddle, with Eckart's tunnelling. That is in series with their meeting, as hard spheres 5 Å across, and with the products' parting, by detailed balance with such a meeting (or for a single product, with its falling apart at kT/h). They're forward rates, in the limit of high pressure, with any complex in a steady state. An error of 10 kJ/mol changes one eightfold at 300 °C. The shared entropies' error can be tenfold too, and isn't in the spread."}, "known_errors": ["Against measurements on small molecules, ωB97M-V missed three of our five marks. Its reaction enthalpies are off by 7 kJ/mol on average (8%) in 27 cases with no transition metal, which passed, and by 20 (24%) in 14 with one, which missed. Its 16 rates of abstraction are off threefold on average, which passed. Its 12 other rates are off twentyfold, and their changes between like cases by 106%, which missed. The worst are its only two of transition metals: Ti(NMe2)4 with NH3 is ten million times too slow, for no known reason, and Fe(CO)4 with H2, which changes spin, 20,000 times too fast. Its 20 activation energies are off by 7 kJ/mol (42%), which missed. In that order CCSD(T), which lacks that Ti case, is off by 6%, 16%, elevenfold, eightfold and 21%. Four more cases have no calculated rate. Nearly all the rates are of silanes and germanes, and none is of Mo, W, Ru, Rh or Ir, nor of an exchange between centres, a silylation, an addition to an oxo or a transfer of O.", "In 47 random cases with a rate, most of them small, a separate search from other random starts gave one over ten times higher in 1 (2%), by 300,000 times, and over ten times lower in 2.", "DFT refines only the potential's lowest saddle for a stage, unless that fails. "], "molecules": {"HfHF3": {"spin": "singlet", "reacting_bonds": ["Hf–F 1.90 Å, order 0.99"], "charges_e": ["Hf +0.96"], "dipole_D": 0.04, "symmetry_number": 3}, "BH3": {"spin": "singlet", "reacting_bonds": ["B–H 1.20 Å, order 0.98"], "charges_e": ["B +0.18"], "dipole_D": 0.0, "symmetry_number": 6}, "HfH2F2": {"spin": "singlet", "reacting_bonds": ["Hf–H 1.85 Å, order 0.97"], "charges_e": ["Hf +0.87"], "dipole_D": 0.32, "symmetry_number": 2}, "BH2F": {"spin": "singlet", "reacting_bonds": ["B–F 1.32 Å, order 1.21"], "charges_e": ["B +0.26"], "dipole_D": 0.79, "symmetry_number": 2}}, "reaction_enthalpy_at_298_K_kJ_mol": {"ωB97M-V": 79.3, "PW6B95-D3(BJ)": 77.6, "PBE0-D3(BJ)": 78.9, "r²SCAN-D4": 85.9, "CCSD(T)": 85.3, "range": "8.3 kJ/mol, 10% of their mean size", "signs": "agree"}, "of_which_zero_point_kJ_mol": 0.6, "reaction_entropy_at_298_K_J_mol_K": 15.2, "ωB97M-V_reaction_free_energy_at_1_bar_kJ_mol": {"100 °C": 73.6, "200 °C": 72.1, "300 °C": 70.7, "400 °C": 69.4}, "paths": [{"whole_spin": "singlet", "tries": 64, "path": "The lowest found. A lower one may exist.", "stages": [{"no_barrier": "On the potential the free reactants can fall together into the products' complex with no barrier. ωB97X-D3(BJ) single points at 19 places on that approach, from +0 to -87 kJ/mol over those molecules in their lowest spins, show none over 4 kJ/mol, though one between two of them wouldn't show, and that functional and basis tend to bind more than ωB97M-V does."}], "lowest_complexes_found": [{"what": "the reactants' complex", "enthalpy_over_the_free_reactants_at_298_K_kJ_mol": {"ωB97M-V": -194.9, "PW6B95-D3(BJ)": -207.2, "PBE0-D3(BJ)": -212.7, "r²SCAN-D4": -215.0, "range": "20.1 kJ/mol, 10% of their mean size", "signs": "agree"}, "entropy_at_298_K_J_mol_K": -147.5, "parting": ["Hf–F 1.90 Å, order 1.03", "B–H 1.25 Å, order 0.69"], "forming": ["Hf–H 2.15 Å, order 0.27", "B–F 3.47 Å, order 0.00"], "other_bonds_between_the_two": ["Hf–B 2.30 Å, order 0.55", "Hf–H 2.15 Å, order 0.27", "H–B 1.25 Å, order 0.69"], "charge_on_the_first_reactants_atoms_e": 0.14}]}], "rates": {"no_saddle": "The methods enter only by the reaction's free energy, so their agreement says nothing of the rate's error.", "°C": [100, 200, 300, 400], "log10_rate_constant_cm3_per_molecule_and_s": {"ωB97M-V": [-19.7, -17.3, -15.7, -14.6], "PW6B95-D3(BJ)": [-19.4, -17.1, -15.6, -14.5], "PBE0-D3(BJ)": [-19.6, -17.3, -15.7, -14.6], "r²SCAN-D4": [-20.6, -18.0, -16.3, -15.1], "CCSD(T)": [-20.5, -18.0, -16.3, -15.1], "range": [1.2, 0.9, 0.7, 0.6]}, "ωB97M-V_log10_chance_per_collision": [-10.5, -8.1, -6.6, -5.5], "ωB97M-V_limited_at_300_°C_by": "the products' parting, so this is only a ceiling, and the need to line up can make the real rate far lower"}, "doubts": ["Some of these results are doubtful; see the notes after them."], "notes_on_the_results": {"doubts": ["At 100 °C and 1 bar a complex's free energy in ωB97M-V is 140 kJ/mol under both the free reactants' and the products'. So once collisions have cooled it the pair can be held there, and the products may come far more slowly than this rate, which counts only free reactants."]}, "run_times": ["search over shapes, conformers and spins, with the learned potential OrbMol-v2, 4 runs (4 to 5 atoms): 12 to 17 s each on 4 vCPUs (AMD EPYC).", "ωB97X-D3(BJ) relaxations and vibrations, and single points in four functionals, in PySCF, 4 runs (4 to 5 atoms): 14 to 70 s each on 4 vCPUs (AMD EPYC).", "search for a reaction's path, with the learned potential OrbMol-v2 (9 atoms): 162 s on 16 vCPUs (AMD EPYC).", "ωB97X-D3(BJ) single points along a path, in PySCF (9 atoms): 135 s on 8 vCPUs (Intel Xeon).", "ωB97X-D3(BJ) relaxation of a complex, its vibrations, and single points in four functionals, in PySCF (9 atoms): 254 s on 8 vCPUs (Intel Xeon).", "CCSD(T) in a triple-zeta basis, and MP2 in that and a quadruple-zeta one, in PySCF (5 atoms): 102 s on 8 vCPUs (AMD EPYC).", "CCSD(T) in a triple-zeta basis, and MP2 in that and a quadruple-zeta one, in PySCF, 3 runs (4 to 5 atoms): 5 to 59 s each on 4 vCPUs (AMD EPYC)."]}